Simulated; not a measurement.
{"material": "P-3m1 Ge₂As₂Te₅(0001) on Pnma SrY₂O₄(001)", "family": "junctions of semiconductors and insulators", "design": {"substrate": "SrY2O4", "film": "Ge2As2Te5", "fit": 1}, "method": "One abrupt interface between two stoichiometric slabs in vacuum, at 0 K, with the film strained to the substrate. Indices are on the axes of each space group's standard setting. Each crystal was relaxed beforehand in r²SCAN+rVV10 in VASP. The learned potential PET-MAD ranked its faces and endings, and with D3 chose the arrangement, and but for magnetic metals and some other magnets set the film's thinning and inner displacements and each slab's far face, which DFT holds as they are. r²SCAN+rVV10 in our DFT code (PAW, 480 eV, dipole correction) relaxed up to 6 Å on each side of the interface, and the same atoms of each slab alone, for up to three pairs of endings. The values are those of the pair with the highest work of separation less the cost of its two cuts, which is the potential's less what the bare slabs gain in DFT. Band edges are those of the unstrained bulk crystals in HSE06, plus any spin–orbit shift from r²SCAN in VASP, lined up by the atoms' potentials in each slab's middle, and followed to the interface along any field there.", "check_against_measurements": {"summary": "The valence offsets were compared with published measurements on 103 pairs, whatever face was measured, and the conduction offsets on 40, many of them derived from measured gaps. They were 0.91 and 0.93 eV off (root mean square). Half of the valence offsets were within 0.38 eV, but 19 missed by over 1 eV, and the worst by 3.9 eV. Sorted afterwards, those with a face that is said to be made neutral by a partly filled plane, or with a warning of a field, did no better than predicting no change, and those with a gap of over 6 eV were about 1.2 eV off. The work and the dipole are unchecked. About a fifth of the library was added after this comparison: most of its magnets, ordered alloys and semimetals, every crystal of over 24 atoms, and those with Pr, Nd or a noble gas.", "properties": {"valence offset": {"bar": "missed, with a mean error in a change of 0.92 eV, against a bar of 0.35 and 1.76 for predicting no change", "least_change_taken_as_resolved": "0.95 eV"}, "conduction offset": {"bar": "missed, with a mean error in a change of 0.70 eV, against a bar of 0.35 and 1.42 for predicting no change", "least_change_taken_as_resolved": "0.95 eV"}}}, "warnings": ["Spin–orbit coupling may close or invert Ge₂As₂Te₅'s gap, which these edges don't allow for, so they may be out by a few tenths of an eV.", "Only those faces of SrY₂O₄ that have small cells were tried, so it may have one of lower energy.", "Nothing tests how far the two crystals would react in time, or whether this interface could be grown. Other faces, endings or oxygen contents can give very different values."], "substrate": {"formula": "SrY2O4", "space_group": "Pnma", "lattice_lengths_A": [10.03, 3.404, 11.889], "face": "(001)", "cells_in_the_ending": 1, "outer_planes_before_relaxing": "O, O at 0.5 Å, Sr at 0.8 Å, Y₂ at 1.3 Å", "on_the_relaxed_bare_face": "each element's outermost atom lies at a depth of 0.0 Å for O, 0.8 Å for Sr and 0.9 Å for Y", "hse06_gap_eV": 5.3, "r2scan_rvv10_gap_without_spin_orbit_coupling_eV": 4.25, "spin_orbit_coupling_included": true, "bare_ionisation_energy_eV": 6.36, "bare_electron_affinity_eV": 1.06}, "film": {"formula": "Ge2As2Te5", "space_group": "P-3m1", "lattice_lengths_A": [4.111, 4.111, 16.885], "face": "(0001)", "cells_in_the_ending": 1, "outer_planes_before_relaxing": "Te, As at 1.5 Å", "on_the_relaxed_bare_face": "each element's outermost atom lies at a depth of 0.0 Å for Te, 1.6 Å for As and 5.3 Å for Ge", "note": "The lattice lengths are the unstrained crystal's, and the bare levels the strained film's.", "hse06_gap_eV": 0.45, "r2scan_rvv10_gap_without_spin_orbit_coupling_eV": 0.33, "spin_orbit_coupling_included": true, "bare_ionisation_energy_eV": 4.56, "bare_electron_affinity_eV": 4.11}, "fit": "5 cells of Ge₂As₂Te₅(0001) on 2 of SrY₂O₄(001), with [1-100] along [010], in 68.3 Å² and 202 atoms; the film is strained by −2.4% and −4.4% in the plane and +3.6% along its normal", "values": {"valence_offset_eV": 2.03, "conduction_offset_eV": -2.82, "work_of_separation_J_per_m2": 0.48, "shortest_distance_across_A": 2.89, "interface_dipole_eV": 0.22, "alignment": "straddling (type I), with the lower conduction edge in Ge₂As₂Te₅ and the higher valence edge in Ge₂As₂Te₅"}, "standard_errors": {}, "definitions": {"valence_offset_eV": "The film's valence edge less the substrate's.", "conduction_offset_eV": "The film's conduction edge less the substrate's.", "work_of_separation_J_per_m2": "The energy to part the interface into two relaxed slabs, with the film still strained.", "shortest_distance_across_A": "The shortest distance between an atom of the substrate and one of the film.", "interface_dipole_eV": "How far joining raises the film's levels against the substrate's, from where a common vacuum level puts them."}, "search": ["the learned potential PET-MAD, with D3's dispersion, relaxed 32 placings, and has a work of separation of 0.62 J/m² for this one", "SrY₂O₄ ends, before relaxing and in one cell of its face, in O, O at 0.5 Å, Sr at 0.8 Å, Y₂ at 1.3 Å", "Ge₂As₂Te₅ ends, before relaxing and in one cell of its face, in Te, As at 1.5 Å"], "other_endings": [], "bonding": "shortest distance across 2.89 Å (Te–O, the film's atom first); contacts within 1.17 times their covalent radii and 0.7 Å of both atoms' shortest: Te–Sr 2.9 per nm² at 3.56–3.60 Å, Te–Y 1.5 per nm² at 3.59 Å", "structure": {"cell_A": [[-6.808, 0.0, 0.0], [-3.404, -10.03, 0.0], [0.0, 0.0, 71.68]], "symbols": "O O Sr Y Y O O O O Y Y Sr O O O O Sr Y Y O O O O Y Y Sr O O O O Sr Y Y O O O O Y Y Sr O O O O Sr Y Y O O O O Y Y Sr O O O O Sr Y Y O O O O Y Y Sr O O O O Sr Y Y O O O O Y Y Sr O O O O Sr Y Y O O O O Y Y Sr O O O O Sr Y Y O O O O Y Y Sr O O Te As Te Ge Te Ge Te As Te Te As Te Ge Te Ge Te As Te Te As Te Ge Te Ge Te As Te Te As Te Ge Te Ge Te As Te Te As Te Ge Te Ge Te As Te Te As Te Ge Te Ge Te As Te Te As Te Ge Te Ge Te As Te Te As Te Ge Te Ge Te As Te Te As Te Ge Te Ge Te As Te Te As Te Ge Te Ge Te As Te", "substrate_atoms": 112, "positions_from_the_learned_potential_A": [[-2.55, -0.32, 7.55], [-4.25, -7.22, 8.14], [-5.96, -2.51, 8.31], [-5.96, -6.04, 8.69], [-4.25, -9.41, 8.48], [-4.26, -4.36, 8.79], [-4.26, -1.49, 9.81], [-5.96, -8.84, 10.17], [-5.96, -5.77, 10.84], [-5.96, -0.79, 11.24], [-4.26, -4.23, 11.23], [-4.26, -7.63, 11.63], [-5.96, -2.95, 12.04], [-4.25, -0.15, 12.48], [-4.25, -5.16, 13.28], [-5.96, -7.91, 13.76], [-4.25, -2.53, 14.07], [-4.25, -9.25, 14.52], [-5.96, -5.79, 14.53], [-5.96, -0.75, 14.93], [-5.96, -3.75, 15.62], [-4.25, -6.28, 16.08], [-4.25, -9.28, 16.77], [-4.25, -4.24, 17.16], [-5.96, -0.78, 17.18], [-5.96, -7.5, 17.63], [-4.25, -2.12, 17.94], [-5.96, -4.87, 18.42], [-5.96, -9.88, 19.22], [-4.25, -7.14, 19.71], [-5.96, -2.48, 20.01], [-5.96, -5.79, 20.46], [-4.25, -9.26, 20.48], [-4.25, -4.26, 20.87], [-4.25, -1.27, 21.56], [-5.96, -8.76, 22.03], [-5.96, -5.77, 22.72], [-5.96, -0.77, 23.11], [-4.25, -4.24, 23.12], [-4.25, -7.55, 23.58], [-5.96, -2.89, 23.88], [-4.25, -0.15, 24.37], [-4.25, -5.24, 25.08], [-5.96, -7.96, 25.59], [-4.25, -2.55, 26.02], [-4.25, -9.22, 26.42], [-5.96, -5.82, 26.34], [-5.95, -0.72, 26.83], [-5.97, -3.85, 27.37], [-4.25, -6.43, 27.84], [-4.25, -9.27, 28.75], [-4.25, -4.32, 28.99], [-5.95, -0.86, 29.0], [-5.94, -7.44, 29.43], [-4.25, -2.16, 29.23], [-5.94, -5.15, 30.08], [-5.96, -0.32, 7.55], [-7.66, -7.22, 8.14], [-2.55, -2.51, 8.31], [-2.55, -6.04, 8.69], [-7.66, -9.41, 8.48], [-7.66, -4.36, 8.79], [-0.85, -1.49, 9.81], [-9.36, -8.84, 10.17], [-2.55, -5.77, 10.84], [-2.55, -0.79, 11.24], [-7.66, -4.23, 11.23], [-7.66, -7.63, 11.63], [-2.55, -2.95, 12.04], [-0.85, -0.15, 12.48], [-7.66, -5.16, 13.28], [-9.36, -7.91, 13.76], [-7.66, -2.53, 14.07], [-7.66, -9.25, 14.52], [-2.55, -5.79, 14.53], [-2.55, -0.75, 14.93], [-2.55, -3.75, 15.62], [-7.66, -6.28, 16.08], [-7.66, -9.28, 16.77], [-7.66, -4.24, 17.16], [-2.55, -0.78, 17.18], [-2.55, -7.5, 17.63], [-0.85, -2.12, 17.94], [-2.55, -4.87, 18.42], [-9.36, -9.88, 19.22], [-7.66, -7.14, 19.71], [-2.55, -2.48, 20.01], [-2.55, -5.79, 20.46], [-7.66, -9.26, 20.48], [-7.66, -4.26, 20.87], [-0.85, -1.27, 21.56], [-9.36, -8.76, 22.03], [-2.55, -5.77, 22.72], [-2.55, -0.77, 23.11], [-7.66, -4.24, 23.12], [-7.66, -7.55, 23.58], [-2.55, -2.89, 23.88], [-0.85, -0.15, 24.37], [-7.66, -5.25, 25.08], [-9.36, -7.97, 25.59], [-7.66, -2.55, 26.01], [-7.65, -9.22, 26.42], [-2.55, -5.82, 26.34], [-2.55, -0.72, 26.84], [-2.54, -3.84, 27.36], [-7.65, -6.44, 27.84], [-7.65, -9.27, 28.81], [-7.65, -4.31, 29.02], [-2.55, -0.86, 29.01], [-2.55, -7.44, 29.42], [-0.85, -2.13, 29.33], [-2.55, -5.16, 30.05], [-6.37, -5.39, 64.13], [-5.25, -3.41, 62.5], [-7.53, -3.39, 60.62], [-6.42, -5.41, 58.87], [-5.29, -3.39, 57.04], [-7.56, -3.4, 55.21], [-6.44, -5.39, 53.45], [-5.31, -3.4, 51.53], [-7.59, -3.39, 49.93], [-6.4, -5.39, 46.65], [-5.27, -3.41, 45.05], [-7.55, -3.39, 43.13], [-6.42, -5.41, 41.38], [-5.29, -3.39, 39.55], [-7.56, -3.4, 37.72], [-6.41, -5.4, 35.96], [-5.4, -3.45, 34.08], [-7.65, -3.4, 32.5], [-2.96, -7.4, 64.13], [-1.85, -5.41, 62.5], [-4.13, -5.39, 60.62], [-3.02, -7.42, 58.87], [-1.89, -5.39, 57.04], [-4.16, -5.41, 55.21], [-3.03, -7.4, 53.45], [-1.91, -5.41, 51.53], [-4.19, -5.4, 49.93], [-2.99, -7.4, 46.65], [-1.87, -5.42, 45.05], [-4.15, -5.39, 43.13], [-3.02, -7.42, 41.38], [-1.89, -5.39, 39.55], [-4.16, -5.41, 37.72], [-3.06, -7.41, 35.97], [-2.0, -5.38, 34.05], [-4.2, -5.4, 32.46], [-6.37, -1.38, 64.13], [-8.65, -9.43, 62.5], [-4.13, -9.4, 60.62], [-6.42, -1.4, 58.87], [-8.7, -9.4, 57.04], [-4.16, -9.42, 55.21], [-6.44, -1.38, 53.45], [-8.71, -9.42, 51.53], [-4.19, -9.41, 49.93], [-6.4, -1.38, 46.65], [-8.68, -9.43, 45.05], [-4.15, -9.41, 43.13], [-6.42, -1.4, 41.38], [-8.7, -9.4, 39.55], [-4.16, -9.42, 37.72], [-6.47, -1.39, 35.94], [-8.68, -9.45, 34.06], [-4.22, -9.38, 32.34], [-6.37, -9.4, 64.13], [-5.25, -7.42, 62.5], [-7.53, -7.4, 60.62], [-6.42, -9.42, 58.87], [-5.29, -7.4, 57.04], [-7.56, -7.41, 55.21], [-6.44, -9.41, 53.45], [-5.31, -7.41, 51.53], [-7.59, -7.4, 49.93], [-6.4, -9.41, 46.65], [-5.27, -7.42, 45.05], [-7.55, -7.4, 43.13], [-6.42, -9.42, 41.38], [-5.29, -7.4, 39.55], [-7.56, -7.41, 37.72], [-6.49, -9.41, 35.94], [-5.28, -7.37, 34.09], [-7.63, -7.4, 32.5], [-2.96, -3.39, 64.13], [-1.85, -1.4, 62.5], [-4.13, -1.38, 60.62], [-3.02, -3.41, 58.87], [-1.89, -1.38, 57.04], [-4.16, -1.4, 55.21], [-3.03, -3.39, 53.45], [-1.91, -1.4, 51.53], [-4.19, -1.38, 49.93], [-2.99, -3.39, 46.65], [-1.87, -1.4, 45.05], [-4.15, -1.38, 43.13], [-3.02, -3.41, 41.38], [-1.89, -1.38, 39.55], [-4.16, -1.4, 37.72], [-3.03, -3.37, 35.94], [-1.92, -1.43, 34.07], [-4.24, -1.36, 32.44]], "relaxed_positions_A": [[-2.55, -0.32, 7.55], [-4.25, -7.22, 8.14], [-5.96, -2.51, 8.31], [-5.96, -6.04, 8.69], [-4.25, -9.41, 8.48], [-4.26, -4.36, 8.79], [-4.26, -1.49, 9.81], [-5.96, -8.84, 10.17], [-5.96, -5.77, 10.84], [-5.96, -0.79, 11.24], [-4.26, -4.23, 11.23], [-4.26, -7.63, 11.63], [-5.96, -2.95, 12.04], [-4.25, -0.15, 12.48], [-4.25, -5.16, 13.28], [-5.96, -7.91, 13.76], [-4.25, -2.53, 14.07], [-4.25, -9.25, 14.52], [-5.96, -5.79, 14.53], [-5.96, -0.75, 14.93], [-5.96, -3.75, 15.62], [-4.25, -6.28, 16.08], [-4.25, -9.28, 16.77], [-4.25, -4.24, 17.16], [-5.96, -0.78, 17.18], [-5.96, -7.5, 17.63], [-4.25, -2.12, 17.94], [-5.96, -4.87, 18.42], [-5.96, -9.88, 19.22], [-4.25, -7.14, 19.71], [-5.96, -2.48, 20.01], [-5.96, -5.79, 20.46], [-4.25, -9.26, 20.48], [-4.25, -4.26, 20.87], [-4.25, -1.27, 21.56], [-5.96, -8.76, 22.03], [-5.96, -5.77, 22.72], [-5.96, -0.77, 23.11], [-4.25, -4.24, 23.12], [-4.25, -7.55, 23.58], [-5.96, -2.89, 23.88], [-4.25, -0.15, 24.37], [-4.25, -5.22, 25.11], [-5.96, -7.96, 25.62], [-4.25, -2.56, 25.99], [-4.25, -9.24, 26.41], [-5.96, -5.81, 26.35], [-5.95, -0.74, 26.83], [-5.97, -3.84, 27.41], [-4.26, -6.41, 27.86], [-4.26, -9.29, 28.76], [-4.25, -4.31, 29.0], [-5.96, -0.89, 28.98], [-5.95, -7.45, 29.39], [-4.26, -2.16, 29.33], [-5.94, -5.17, 30.12], [-5.96, -0.32, 7.55], [-7.66, -7.22, 8.14], [-2.55, -2.51, 8.31], [-2.55, -6.04, 8.69], [-7.66, -9.41, 8.48], [-7.66, -4.36, 8.79], [-0.85, -1.49, 9.81], [-9.36, -8.84, 10.17], [-2.55, -5.77, 10.84], [-2.55, -0.79, 11.24], [-7.66, -4.23, 11.23], [-7.66, -7.63, 11.63], [-2.55, -2.95, 12.04], [-0.85, -0.15, 12.48], [-7.66, -5.16, 13.28], [-9.36, -7.91, 13.76], [-7.66, -2.53, 14.07], [-7.66, -9.25, 14.52], [-2.55, -5.79, 14.53], [-2.55, -0.75, 14.93], [-2.55, -3.75, 15.62], [-7.66, -6.28, 16.08], [-7.66, -9.28, 16.77], [-7.66, -4.24, 17.16], [-2.55, -0.78, 17.18], [-2.55, -7.5, 17.63], [-0.85, -2.12, 17.94], [-2.55, -4.87, 18.42], [-9.36, -9.88, 19.22], [-7.66, -7.14, 19.71], [-2.55, -2.48, 20.01], [-2.55, -5.79, 20.46], [-7.66, -9.26, 20.48], [-7.66, -4.26, 20.87], [-0.85, -1.27, 21.56], [-9.36, -8.76, 22.03], [-2.55, -5.77, 22.72], [-2.55, -0.77, 23.11], [-7.66, -4.24, 23.12], [-7.66, -7.55, 23.58], [-2.55, -2.89, 23.88], [-0.85, -0.15, 24.37], [-7.66, -5.22, 25.1], [-9.36, -7.96, 25.63], [-7.66, -2.56, 25.98], [-7.66, -9.24, 26.41], [-2.55, -5.81, 26.36], [-2.55, -0.74, 26.83], [-2.54, -3.83, 27.41], [-7.65, -6.41, 27.87], [-7.66, -9.29, 28.81], [-7.66, -4.31, 29.05], [-2.55, -0.89, 28.99], [-2.55, -7.45, 29.39], [-0.85, -2.14, 29.41], [-2.56, -5.17, 30.09], [-6.37, -5.39, 64.16], [-5.25, -3.4, 62.53], [-7.53, -3.38, 60.65], [-6.42, -5.41, 58.9], [-5.29, -3.38, 57.07], [-7.56, -3.4, 55.24], [-6.43, -5.39, 53.48], [-5.31, -3.4, 51.56], [-7.59, -3.38, 49.96], [-6.4, -5.39, 46.68], [-5.27, -3.4, 45.08], [-7.55, -3.38, 43.17], [-6.42, -5.41, 41.41], [-5.29, -3.38, 39.58], [-7.56, -3.4, 37.75], [-6.43, -5.39, 36.02], [-5.41, -3.46, 34.11], [-7.65, -3.4, 32.52], [-2.96, -7.39, 64.16], [-1.84, -5.41, 62.53], [-4.13, -5.39, 60.65], [-3.02, -7.41, 58.9], [-1.88, -5.39, 57.07], [-4.16, -5.4, 55.24], [-3.03, -7.39, 53.48], [-1.9, -5.4, 51.56], [-4.18, -5.39, 49.96], [-2.99, -7.4, 46.68], [-1.87, -5.41, 45.08], [-4.15, -5.39, 43.17], [-3.02, -7.41, 41.41], [-1.88, -5.39, 39.58], [-4.16, -5.4, 37.75], [-3.06, -7.39, 36.03], [-2.01, -5.37, 34.06], [-4.21, -5.39, 32.46], [-6.37, -1.38, 64.16], [-8.65, -9.42, 62.53], [-4.13, -9.4, 60.65], [-6.42, -1.39, 58.9], [-8.69, -9.4, 57.07], [-4.16, -9.42, 55.24], [-6.43, -1.38, 53.48], [-8.71, -9.42, 51.56], [-4.18, -9.4, 49.96], [-6.4, -1.38, 46.68], [-8.68, -9.42, 45.08], [-4.15, -9.4, 43.17], [-6.42, -1.39, 41.41], [-8.69, -9.4, 39.58], [-4.16, -9.42, 37.75], [-6.46, -1.38, 36.01], [-8.67, -9.44, 34.1], [-4.19, -9.36, 32.43], [-6.37, -9.4, 64.16], [-5.25, -7.42, 62.53], [-7.53, -7.39, 60.65], [-6.42, -9.42, 58.9], [-5.29, -7.39, 57.07], [-7.56, -7.41, 55.24], [-6.43, -9.4, 53.48], [-5.31, -7.41, 51.56], [-7.59, -7.4, 49.96], [-6.4, -9.4, 46.68], [-5.27, -7.42, 45.08], [-7.55, -7.4, 43.17], [-6.42, -9.42, 41.41], [-5.29, -7.39, 39.58], [-7.56, -7.41, 37.75], [-6.47, -9.4, 36.0], [-5.27, -7.36, 34.11], [-7.62, -7.41, 32.54], [-2.96, -3.38, 64.16], [-1.84, -1.4, 62.53], [-4.13, -1.38, 60.65], [-3.02, -3.4, 58.9], [-1.88, -1.37, 57.07], [-4.16, -1.39, 55.24], [-3.03, -3.38, 53.48], [-1.9, -1.39, 51.56], [-4.18, -1.38, 49.96], [-2.99, -3.38, 46.68], [-1.87, -1.4, 45.08], [-4.15, -1.38, 43.17], [-3.02, -3.4, 41.41], [-1.88, -1.37, 39.58], [-4.16, -1.39, 37.75], [-3.04, -3.37, 35.97], [-1.94, -1.44, 34.11], [-4.22, -1.35, 32.5]], "largest_force_eV_per_A": 0.071}, "run_times": ["structure search with the learned potential PET-MAD and D3 (202 atoms): 251 s on 16 vCPUs (AMD EPYC).", "r²SCAN+rVV10 potentials and edges of a bulk crystal in our DFT code, 2 runs (9 to 28 atoms): 9 to 10 s each on 16 vCPUs (AMD EPYC, Intel Xeon).", "HSE06 band edges of a bulk crystal in our DFT code (28 atoms): 7 s on 60 vCPUs (AMD EPYC).", "HSE06 band edges of a bulk crystal in our DFT code (9 atoms): 16 s on 16 vCPUs (Intel Xeon).", "r²SCAN+rVV10 relaxation of a slab in our DFT code, 3 runs (90 to 202 atoms): 226 to 3,771 s each on 16 vCPUs (Intel Xeon).", "r²SCAN+rVV10 single point of a slab in our DFT code, 3 runs (90 to 202 atoms): 83 to 1,304 s each on 16 vCPUs (Intel Xeon)."]}